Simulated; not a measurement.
{"property": "local vibrational modes of a defect", "host": "wurtzite GaN", "formula": "GaN", "defect": "Ge on a site of Ga paired with O on a site of N", "symbol": "Ge_Ga–O_N", "charge": "0", "space_group_of_the_host": "P6_3mc", "series": ["Local modes of O on a site of N paired with another defect, in wurtzite GaN", "Local modes of Ge_Ga–O_N in wurtzite GaN, by charge", "Local modes of Ge_Ga–O_N(0) across hosts"], "method": "Every value is calculated by DFT, and not measured, in the plane-wave PAW program VASP 6.6.1, and is in the meta-GGA r²SCAN unless it's under another method's name. The cell has 72 sites, on the lattice of r²SCAN in our DFT code, with one mean-value k-point, a cutoff of 500 eV and the PAW files Ga_d_GW, Ge_d, N_GW_new and O_GW_new. Each run began with a rough one in PBEsol. The form and spin that it starts from were the lowest at this charge in HSE06, in a search of many sites, shapes and spins in our DFT code, on an earlier build, in which this charge is stable for some Fermi levels. That leaves out states whose carrier spreads into the host's bands. Such a search misses a lower form in about 4% of cases. r²SCAN relaxed that start, and moved the light atom (O#1) by ±0.02 Å along three axes. The other force constants began as the perfect supercell's in r²SCAN, with guessed springs for new bonds. Those that a local mode needs were then calculated, by further moves along it, until at least 95% of it lay along calculated moves. That analysis is by our own code. To compare methods, the screened hybrid HSE06 and the GGAs PBEsol and RPBE were each set to relax the defect in that cell, and to move it there along the highest of those modes, up to three (only the highest of a degenerate set), allowing for a small change in their shape. All keep that one lattice. Each method's own would change its values. There is no dispersion term, spin–orbit coupling, temperature or zero-point expansion of the lattice.", "lab_check": "For modes of heavier atoms, r²SCAN passed a check against 45 measured lines in semiconductors, with none in an oxide. It found no mode for one. Its harmonic values of the rest were 2.0% off on average and 9% at worst, and its changes between defects in one host were 8% off, with the right sign in 269 of the 270 that were over 3%. HSE06 was about 2% off, and PBEsol and RPBE 3 to 4% too low. Over both H and heavier atoms, 45 isotope shifts were 4.6% off. Most of the measured lines were read in abstracts, reviews and tables, and no mode in a gap of the host's bands was among them.", "known_error": "In 95 defects in oxides, nitrides and other crystals with wide gaps, a cell of about twice this size changed local modes by 0.5% on average and 2.6% at most, but for one that relaxed otherwise. A 2×2×2 k-mesh changed those of about 120 defects by 0.2% on average and 3% at most. Harder PAW files at 950 eV changed 115 defects' modes by 0.5% on average and 7% at most. Moving every atom changed three defects' by at most 0.2%. A mode near a band's edge can count as local in one cell and not in another, and one can be missed if it's weakly localised, above all in a gap, or if it lies mostly on a displaced neighbour. Under 1,000 cm⁻¹ HSE06's values, which come from its forces, are now and then rough. ", "definitions": "A local mode here lies outside the perfect crystal's phonon bands (over 1% above their top, or in a gap and 2.5% clear of them), and has at least 30% of its kinetic energy on the light atoms and their neighbours. The defect's other atoms may have modes of their own, which are given apart, and only where they were calculated and lie over 2% above the bands. The point group is that of the atoms within about 3 Å of the defect, to 0.05 Å. Modes that it makes degenerate are given as one, at their mean, since the cell's shape and its k-points can split them, and can lower the point group too. Wavenumbers are harmonic unless they're called anharmonic, and are for each element's commonest isotope. Whether a mode shows in infrared absorption or Raman scattering isn't calculated. A light atom's force constants and own wavenumbers are with every other atom held, along its three principal axes, and aren't lines of a spectrum. Its quartiles are those of the wavenumbers among which its kinetic energy along that axis is shared once all atoms move. Inside the host's bands these are rough, since they rest mostly on the perfect crystal's force constants, and are no sharp lines. A small v is a vacancy.", "structure_in_r²SCAN": {"shape": "One O lies 0.87 Å from a 4-fold site of N, with 3 Ga at 1.88 to 1.89 Å. One Ge lies on a 4-fold site of Ga, with 3 N at 1.99 Å. Those two atoms are 2.74 Å apart.", "point_group": "Cs", "atoms_Å": {"O#1": "0.000 0.000 0.000", "Ga#2": "-0.632 0.375 -1.729", "Ga#3": "-0.628 -1.506 0.958", "Ga#4": "0.986 1.301 0.960", "Ge#5": "-2.196 1.297 0.997"}, "largest_force_left_eV/Å": 0.005}, "electrons_in_r²SCAN": {"net_spin_μB": 0, "least_gap_within_one_spin_at_the_k_point_eV": 2.09, "energies_of_other_net_spins_above_it_unrelaxed_eV": {"2 μB": 2.17}}, "top_of_the_host's_phonon_bands_in_r²SCAN": "742 cm⁻¹, from the force constants of a perfect cell of 156 sites. Those lack the long-range field of the longest longitudinal optical waves, which may lie higher, or in a gap. Without that field a gap among the optical bands can also close, and a mode in it then isn't listed.", "local_modes": [{"r²SCAN_wavenumber_cm⁻¹": 355, "degeneracy": 1, "lies": "in the gap between the host's phonon bands, from 342 to 538 cm⁻¹", "shares_of_its_kinetic_energy": {"O#1": 0.2, "Ga#4": 0.13, "Ga#3": 0.12, "Ga#2": 0.09}, "moves_for_a_longest_of_1": {"O#1": "0.81 -0.47 -0.36", "Ga#2": "-0.15 0.11 -0.26", "Ga#3": "-0.21 -0.24 0.22", "Ga#4": "0.07 0.34 0.20", "Ge#5": "-0.10 0.10 0.05"}, "changes_of_bonds_with_those_moves": {"O#1–Ga#2": 0.35, "O#1–Ga#3": 0.44, "O#1–Ga#4": 0.45}, "isotopes_in_r²SCAN": [{"change": "¹⁸O in place of ¹⁶O at O#1", "wavenumber_cm⁻¹": 352, "shift_cm⁻¹": -3.2}], "by_method_cm⁻¹": {"r²SCAN": 355, "HSE06": 355, "PBEsol": 340, "RPBE": 345}, "methods'_range_as_%_of_their_mean": 4.2}], "light_atoms_in_r²SCAN": [{"atom": "O#1", "neighbours_Å": {"Ga#2": 1.879, "Ga#3": 1.892, "Ga#4": 1.894}, "principal_axes": [{"axis": "0.14 -0.46 0.88", "force_constant_eV/Å²": 20.9, "own_wavenumber_cm⁻¹": 596, "quartiles_cm⁻¹": [560, 600, 670]}, {"axis": "0.57 0.76 0.31", "force_constant_eV/Å²": 20.4, "own_wavenumber_cm⁻¹": 589, "quartiles_cm⁻¹": [550, 580, 680]}, {"axis": "0.81 -0.46 -0.37", "force_constant_eV/Å²": 6.31, "own_wavenumber_cm⁻¹": 328, "quartiles_cm⁻¹": [280, 310, 340]}]}], "bonds_by_method_Å": {"mean from O#1 to Ga#2, Ga#3 and Ga#4": {"r²SCAN": 1.888, "HSE06": 1.886, "PBEsol": 1.892, "RPBE": 1.897}}, "host_crystal": {"primitive_cell_Å": ["3.1839 0.0000 0.0000", "-1.5920 2.7574 0.0000", "0.0000 0.0000 5.1846"], "supercell_matrices": {"72 sites": [[-2, 1, 1], [2, -1, 1], [3, 3, 1]]}}, "run_times": ["r²SCAN relaxation, force constants and local modes, in VASP, in the small cell (72 atoms): 1,946 s on 16 vCPUs (AMD EPYC).", "HSE06 relaxation and displacements, in VASP, in the small cell (72 atoms): 1,130 s on 32 vCPUs (Intel Xeon).", "PBEsol relaxation and displacements, in VASP, in the small cell (72 atoms): 279 s on 16 vCPUs (AMD EPYC).", "RPBE relaxation and displacements, in VASP, in the small cell (72 atoms): 580 s on 16 vCPUs (AMD EPYC).", "r²SCAN single point at another spin, in VASP, in the small cell (72 atoms): 261 s on 16 vCPUs (AMD EPYC)."]}